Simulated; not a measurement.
{"series": "Pairs of Mg on a site of Ga with a defect on a site of P in zinc-blende GaP, at the charge 0", "what_changes": "the partner", "about": "These values are gathered from the members' own records, and the series may have further members that aren't given here. A pair of members is compared in the methods that have both. The methods disagree on it if two put it in opposite orders, each by more than any stated margin, and it's otherwise too close to tell if one is within that margin. Signs are counted likewise. A percentage is null where the mean size is within the margin. Agreement between methods doesn't show that they're right.", "quantities": [{"quantity": "the relaxation volume, in Å³", "methods_and_checks": ["Plane-wave PAW DFT, from supercells' stresses, with each method on its own lattice. Against measurements, and as a share of their mean size, HSE06 missed the volumes of 12 dopants in Si, Ge, GaAs and diamond by 20% on average, the pressure shifts of 16 levels in Si, Ge, GaAs and InP by 19%, and the traceless dipoles of 6 defects in Si and diamond by 26%, with every clear sign right. Most of those levels' shifts are largely the band's own. No other host was checked, and so no oxide or nitride."], "members": [{"member": "O on a site of P", "HSE06": -13.5, "DD-r²SCAN": -13.0, "r²SCAN": -12.8}, {"member": "S on a site of P", "HSE06": 6.8, "DD-r²SCAN": 7.0, "r²SCAN": 7.2}, {"member": "Te on a site of P", "HSE06": 21.1, "DD-r²SCAN": 21.3, "r²SCAN": 21.6}, {"member": "a vacancy of P", "HSE06": -6.4, "DD-r²SCAN": -6.4, "r²SCAN": -7.1}], "agreement": {"margin": 0.7, "all methods": {"on_each_member's_sign": {"agree": 4, "disagree": 0}, "on_each_pair's_order": {"agree": 6, "disagree": 0}}, "DD-r²SCAN against HSE06": {"on_each_member's_sign": {"agree": 4, "disagree": 0}, "on_each_pair's_order": {"agree": 6, "disagree": 0}, "mean_difference": 0.225, "mean_absolute_difference_as_percent_of_the_mean_size": 1.9, "mean_absolute_difference_in_changes_between_members_as_percent_of_their_mean_size": 1.3}, "r²SCAN against HSE06": {"on_each_member's_sign": {"agree": 4, "disagree": 0}, "on_each_pair's_order": {"agree": 6, "disagree": 0}, "mean_difference": 0.225, "mean_absolute_difference_as_percent_of_the_mean_size": 4.8, "mean_absolute_difference_in_changes_between_members_as_percent_of_their_mean_size": 3.7}}}]}